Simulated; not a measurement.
{"property": "local vibrational modes of a defect", "host": "α-quartz SiO₂", "formula": "SiO2", "defect": "Ga on a site of Si paired with S on a site of O", "symbol": "Ga_Si–S_O", "charge": "+1", "space_group_of_the_host": "P3_221", "series": ["Local modes of S on a site of O paired with another defect, in α-quartz SiO₂", "Local modes of Ga_Si–S_O in α-quartz SiO₂, by charge", "Local modes of Ga_Si–S_O(+1) across hosts"], "method": "Every value is calculated by DFT, and not measured, in the plane-wave PAW program VASP 6.6.1, and is in the meta-GGA r²SCAN unless it's under another method's name. The cell has 72 sites, on the lattice of r²SCAN in our DFT code, with one mean-value k-point, a cutoff of 500 eV and the PAW files Ga_d_GW, O_GW_new, S_GW and Si. Its charge has a uniform background, and its forces no correction for that. Each run began with a rough one in PBEsol, from neutral atoms, whose mismatch in charge can set off a BRMIX warning there. The form and spin that it starts from were the lowest at this charge in HSE06, in a search of many sites, shapes and spins in our DFT code, on an earlier build, in which this charge is stable for some Fermi levels. That leaves out states whose carrier spreads into the host's bands. Such a search misses a lower form in about 4% of cases. r²SCAN relaxed that start, and moved the light atom (S#1) by ±0.02 Å along three axes. The other force constants began as the perfect supercell's in r²SCAN, with guessed springs for new bonds. Those that a local mode needs were then calculated, by further moves along it, until at least 95% of it lay along calculated moves. That analysis is by our own code. To compare methods, the screened hybrid HSE06 and the GGAs PBEsol and RPBE were each set to relax the defect in that cell, and to move one light atom there along its stiffest axis. All keep that one lattice. Each method's own would change its values. There is no dispersion term, spin–orbit coupling, temperature or zero-point expansion of the lattice.", "lab_check": "For modes of heavier atoms, r²SCAN passed a check against 45 measured lines in semiconductors, with none in an oxide. It found no mode for one. Its harmonic values of the rest were 2.0% off on average and 9% at worst, and its changes between defects in one host were 8% off, with the right sign in 269 of the 270 that were over 3%. HSE06 was about 2% off, and PBEsol and RPBE 3 to 4% too low. Over both H and heavier atoms, 45 isotope shifts were 4.6% off. Most of the measured lines were read in abstracts, reviews and tables, and no mode in a gap of the host's bands was among them.", "known_error": "In 95 defects in oxides, nitrides and other crystals with wide gaps, a cell of about twice this size changed local modes by 0.5% on average and 2.6% at most, but for one that relaxed otherwise. A 2×2×2 k-mesh changed those of about 120 defects by 0.2% on average and 3% at most. Harder PAW files at 950 eV changed 115 defects' modes by 0.5% on average and 7% at most. Moving every atom changed three defects' by at most 0.2%. A mode near a band's edge can count as local in one cell and not in another, and one can be missed if it's weakly localised, above all in a gap, or if it lies mostly on a displaced neighbour. Under 1,000 cm⁻¹ HSE06's values, which come from its forces, are now and then rough. ", "definitions": "A local mode here lies outside the perfect crystal's phonon bands (over 1% above their top, or in a gap and 2.5% clear of them), and has at least 30% of its kinetic energy on the light atoms and their neighbours. The defect's other atoms may have modes of their own, which are given apart, and only where they were calculated and lie over 2% above the bands. The point group is that of the atoms within about 3 Å of the defect, to 0.05 Å. Modes that it makes degenerate are given as one, at their mean, since the cell's shape and its k-points can split them, and can lower the point group too. Wavenumbers are harmonic unless they're called anharmonic, and are for each element's commonest isotope. Whether a mode shows in infrared absorption or Raman scattering isn't calculated. A light atom's force constants and own wavenumbers are with every other atom held, along its three principal axes, and aren't lines of a spectrum. Its quartiles are those of the wavenumbers among which its kinetic energy along that axis is shared once all atoms move. Inside the host's bands these are rough, since they rest mostly on the perfect crystal's force constants, and are no sharp lines. A small v is a vacancy.", "structure_in_r²SCAN": {"shape": "One S lies 0.81 Å from a 2-fold site of O, with 1 O at 1.65 Å, 1 Si at 2.25 Å and 1 Ga at 2.34 Å. One Ga lies between the sites, with 3 O at 1.75 to 2.10 Å and 1 S at 2.34 Å. A 4-fold site of Si is empty, 1.40 Å from the S and 1.41 Å from the Ga. Those two atoms are 2.34 Å apart.", "point_group": "C1", "atoms_Å": {"S#1": "0.000 0.000 0.000", "O#2": "-0.264 0.021 1.629", "Si#3": "1.505 -1.424 -0.872", "Ga#4": "1.491 1.801 0.037", "O#5": "0.171 2.981 0.020"}, "largest_force_left_eV/Å": 0.009}, "electrons_in_r²SCAN": {"net_spin_μB": 0, "least_gap_within_one_spin_at_the_k_point_eV": 3.83, "energies_of_other_net_spins_above_it_unrelaxed_eV": {"2 μB": 3.3}}, "top_of_the_host's_phonon_bands_in_r²SCAN": "1226 cm⁻¹, from the force constants of a perfect cell of 144 sites. Those lack the long-range field of the longest longitudinal optical waves, which may lie higher, or in a gap. Without that field a gap among the optical bands can also close, and a mode in it then isn't listed.", "local_modes": "In r²SCAN none was found about S#1, whose motion is shared among the host's own modes, or only weakly localised.", "light_atoms_in_r²SCAN": [{"atom": "S#1", "neighbours_Å": {"O#2": 1.651, "Si#3": 2.248, "Ga#4": 2.339}, "principal_axes": [{"axis": "-0.32 0.13 0.94", "force_constant_eV/Å²": 27.4, "own_wavenumber_cm⁻¹": 483, "quartiles_cm⁻¹": [200, 360, 620]}, {"axis": "-0.32 0.92 -0.24", "force_constant_eV/Å²": 14.6, "own_wavenumber_cm⁻¹": 353, "quartiles_cm⁻¹": [240, 350, 400]}, {"axis": "0.89 0.38 0.25", "force_constant_eV/Å²": 10.8, "own_wavenumber_cm⁻¹": 303, "quartiles_cm⁻¹": [230, 330, 340]}]}], "own_wavenumber_of_S#1_along_its_stiffest_axis": {"by_method_cm⁻¹": {"r²SCAN": 483, "HSE06": 510, "PBEsol": 476, "RPBE": 457}, "methods'_range_as_%_of_their_mean": 10.9}, "bonds_by_method_Å": {"S#1–O#2": {"r²SCAN": 1.651, "HSE06": 1.634, "PBEsol": 1.652, "RPBE": 1.671}}, "host_crystal": {"primitive_cell_Å": ["4.9192 0.0000 0.0000", "-2.4596 4.2602 0.0000", "0.0000 0.0000 5.4160"], "supercell_matrices": {"72 sites": [[-1, -2, -1], [1, 2, -1], [2, 0, -1]]}}, "run_times": ["r²SCAN relaxation, force constants and local modes, in VASP, in the small cell (72 atoms): 2,170 s on 16 vCPUs (Intel Xeon).", "HSE06 relaxation and displacements, in VASP, in the small cell (72 atoms): 3,192 s on 16 vCPUs (AMD EPYC).", "PBEsol relaxation and displacements, in VASP, in the small cell (72 atoms): 298 s on 16 vCPUs (AMD EPYC).", "RPBE relaxation and displacements, in VASP, in the small cell (72 atoms): 430 s on 16 vCPUs (Intel Xeon).", "r²SCAN single point at another spin, in VASP, in the small cell (72 atoms): 115 s on 16 vCPUs (AMD EPYC)."]}